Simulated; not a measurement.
{"property": "how strain changes a point defect's energies", "host": "rutile GeO2", "formula": "GeO2", "defect": "a vacancy of O", "symbol": "v_O", "method": "Plane-wave PAW DFT, in a supercell of 144 sites with one k-point away from Γ, Gaussian smearing of 0.01 eV and no symmetry, at 0 K and without vibrations, dispersion or spin–orbit coupling. Each charge starts from its own lowest site, structure and spin, which a search of many sites, rebonded shapes and random moves had found in r²SCAN and HSE06, without strain and with an older build. HSE06 relaxed the atoms to 0.005 eV/Å without strain, and to 0.01 at each strain of the series. DD-r²SCAN and r²SCAN each moved the atoms again, without strain. Each method has its own lattice and elastic constants, and its cutoff's middle is 510 eV in HSE06, 570 eV in DD-r²SCAN and 570 eV in r²SCAN. DD-r²SCAN is a dielectric-dependent global hybrid on r²SCAN, whose 24.9% of exact exchange is the inverse of r²SCAN's optical permittivity. G₀W₀ gives only the slope of the host's gap, on r²SCAN's orbitals and lattice and among 4×4×4 k-points, and warned that its gap or screening isn't converged. Each relaxed cell was searched for lower electronic states. A strained one starts from the unstrained structure and magnetic order, so another form may come lower under strain. Dipoles come from the stress less the perfect supercell's, averaged over the defect's own symmetry. Charged formation energies have Kumagai and Oba's correction, with r²SCAN's static permittivity and its slope in the strain. Their dipoles take the band edge's own slope, in place of the program's estimated offset.", "known_error": "Against measurements, and as a share of their mean size, HSE06 missed the volumes of 12 dopants in Si, Ge, GaAs and diamond by 20% on average, the pressure shifts of 16 levels in Si, Ge, GaAs and InP by 19%, and the traceless dipoles of 6 defects in Si and diamond by 26%, with every clear sign right. Most of those levels' shifts are largely the band's own. No other host was checked, and so no oxide or nitride.", "definitions": "Strain and stress are positive in tension. The conventional cell's a lies along x and its b in the plane of x and y, and tensors are listed as xx, yy, zz, yz, xz and xy. The elastic dipole is minus the formation energy's slope in the strain, with the atoms' chemical potentials fixed. The relaxation volume is that energy's slope in the pressure, where 1 Å³ is 6.24 meV/GPa. It's the crystal's change of volume at a fixed number of sites. An atom's listed neighbours are only its nearest, and may leave out bonds that are over about a tenth longer. So these volumes and the series leave out the new site that a vacancy's atom may take elsewhere, which its formation volume and enthalpy would include. A charged defect's values depend on where its electrons go, and have the Fermi level tied to the valence band's top unless they name the conduction band. Where a strain splits either edge, dipoles and slopes take its mean, while the series takes the highest valence state and the lowest conduction one. Under biaxial strain the crystal is a film on the named plane with a free face, and under uniaxial stress a bar along the named direction with free sides, both by linear elasticity. The values hold only for the printed form and its copies under the host's symmetry. Any form on an unlike site or along an unlike bond wasn't strained, though it can lie close in energy and have slopes of the other sign.", "notes": [], "host_crystal": {"space_group": "P4_2/mnm", "a_b_c_Å": {"HSE06": [4.408, 4.408, 2.861], "DD-r²SCAN": [4.369, 4.369, 2.844], "r²SCAN": [4.412, 4.412, 2.87]}, "volume_per_atom_Å3": {"HSE06": 9.27, "DD-r²SCAN": 9.05, "r²SCAN": 9.31}, "bulk_modulus_GPa": {"HSE06": 244, "DD-r²SCAN": 274, "r²SCAN": 241}, "elastic_constants_in_HSE06_GPa": {"C11": 330, "C12": 179, "C13": 183, "C33": 603, "C44": 158, "C66": 261}, "band_gap_eV": {"HSE06": 3.85, "DD-r²SCAN": 5.43, "r²SCAN": 2.5}, "gap_under_pressure_meV_per_GPa": {"HSE06": 52.8, "DD-r²SCAN": 52.1, "r²SCAN": 51.4, "G₀W₀": 64.3}, "dipole_to_add_per_unit_charge_for_the_conduction_band_in_HSE06_eV": [11.6, 11.6, 20.1, 0.0, 0.0, 0.0]}, "states": [{"charge": 2, "net_spin_μB": 0, "structure_in_HSE06": {"point_group_within_0.1_Å": "mm2", "in_words": "A site of O, which in the perfect crystal has 3 neighbours at a mean 1.88 Å, is empty, with 3 Ge at 2.10 to 2.16 Å from its middle.", "nearest_atoms_Å": ["Ge -0.97 -0.97 -1.59", "Ge -0.97 -0.97 1.59", "Ge 1.53 1.53 0.00"]}, "elastic_dipole_eV": {"HSE06": [5.1, 5.1, 7.5, 0.0, 0.0, 9.7], "DD-r²SCAN": [4.5, 4.5, 7.9, 0.0, 0.0, 9.7], "r²SCAN": [4.4, 4.4, 7.2, 0.0, 0.0, 8.9]}, "relaxation_volume_Å3": {"HSE06": 3.6, "DD-r²SCAN": 3.0, "r²SCAN": 3.2}, "relaxation_volume_with_the_Fermi_level_at_the_conduction_band_Å3": {"HSE06": 20.5, "DD-r²SCAN": 19.7, "r²SCAN": 19.7}, "slopes_of_the_formation_energy": {"meV_per_%_of_biaxial_strain": {"(0 0 1)": {"HSE06": -56, "DD-r²SCAN": -41, "r²SCAN": -45}}, "meV_per_%_of_strain_under_uniaxial_stress": {"[1 0 0]": {"HSE06": -15, "DD-r²SCAN": -11, "r²SCAN": -12}}}}, {"charge": 0, "net_spin_μB": 0, "structure_in_HSE06": {"point_group_within_0.1_Å": "mm2", "in_words": "A site of O, which in the perfect crystal has 3 neighbours at a mean 1.88 Å, is empty, with 2 Ge at 1.76 Å and 1 Ge at 2.08 Å from its middle.", "nearest_atoms_Å": ["Ge 0.82 0.82 1.32", "Ge 0.82 0.82 -1.32", "Ge -1.47 -1.47 0.00"]}, "elastic_dipole_eV": {"HSE06": [4.9, 4.9, -5.4, 0.0, 0.0, 0.1], "DD-r²SCAN": [4.2, 4.2, -6.6, 0.0, 0.0, -0.2], "r²SCAN": [4.7, 4.7, -4.5, 0.0, 0.0, -0.3]}, "relaxation_volume_Å3": {"HSE06": 2.2, "DD-r²SCAN": 1.4, "r²SCAN": 2.2}, "slopes_of_the_formation_energy": {"meV_per_%_of_biaxial_strain": {"(0 0 1)": {"HSE06": -131, "DD-r²SCAN": -124, "r²SCAN": -122}}, "meV_per_%_of_strain_under_uniaxial_stress": {"[1 0 0]": {"HSE06": -36, "DD-r²SCAN": -33, "r²SCAN": -32}}}}], "levels": [{"transition": "(+2/0)", "above_the_valence_band_eV": {"HSE06": 2.64, "DD-r²SCAN": 3.29, "r²SCAN": 1.65}, "growth_of_its_distance_from_the_valence_band_meV_per_GPa": {"HSE06": -4, "DD-r²SCAN": -5, "r²SCAN": -3}, "growth_of_its_distance_from_the_conduction_band_meV_per_GPa": {"HSE06": 57, "DD-r²SCAN": 57, "r²SCAN": 55}}], "agreement_of_the_methods": "Each of the defect's volumes and slopes has 3 methods. Of the 9 that aren't close to zero, they agree on every sign, and their range is a median 17% of the largest size. They agree on the order of the charges' volumes.", "series_in_HSE06": {"hydrostatic_pressure": {"volume_change_%": [-1.5, 0.0, 1.5], "pressure_GPa": [3.84, 0.0, -3.49], "band_gap_eV": [4.052, 3.854, 3.665], "charge_+2": {"change_in_formation_energy_meV": [74, 0, -93], "the_same_at_the_conduction_band_meV": [471, 0, -470], "mean_distance_from_an_empty_site_of_O_to_its_neighbours_Å": [2.106, 2.119, 2.131]}, "charge_0": {"change_in_formation_energy_meV": [42, 0, -59], "mean_distance_from_an_empty_site_of_O_to_its_neighbours_Å": [1.839, 1.865, 1.89]}, "(+2/0)_above_the_valence_band_eV": [2.619, 2.635, 2.652]}, "biaxial_strain_on_(0 0 1)": {"strain_%": [-2.0, -1.0, 0.0, 1.0, 2.0], "stress_GPa": [-8.97, -4.23, 0.0, 3.73, 6.98], "volume_change_per_unit_strain": 1.39, "band_gap_eV": [4.126, 3.977, 3.854, 3.756, 3.685], "rise_of_the_valence_top_beyond_its_mean_slope_meV": [-15, -4, 0, -4, -15], "charge_+2": {"change_in_formation_energy_meV": [29, 35, 0, -80, -202], "the_same_at_the_conduction_band_meV": [574, 282, 0, -275, -539], "mean_distance_from_an_empty_site_of_O_to_its_neighbours_Å": [2.1, 2.11, 2.119, 2.126, 2.133]}, "charge_0": {"change_in_formation_energy_meV": [171, 112, 0, -144, -308], "mean_distance_from_an_empty_site_of_O_to_its_neighbours_Å": [1.8, 1.836, 1.865, 1.891, 1.916]}, "(+2/0)_above_the_valence_band_eV": [2.706, 2.674, 2.635, 2.603, 2.582]}, "uniaxial_stress_along_[1 0 0]": {"strain_%": [-1.0, 0.0, 1.0], "stress_GPa": [-2.19, 0.0, 2.19], "volume_change_per_unit_strain": 0.38, "band_gap_eV": [3.891, 3.854, 3.829], "rise_of_the_valence_top_beyond_its_mean_slope_meV": [-7, 0, -6], "charge_+2": {"change_in_formation_energy_meV": [-2, 0, -32], "the_same_at_the_conduction_band_meV": [73, 0, -81], "mean_distance_from_an_empty_site_of_O_to_its_neighbours_Å": [2.116, 2.119, 2.122]}, "charge_0": {"change_in_formation_energy_meV": [33, 0, -39], "mean_distance_from_an_empty_site_of_O_to_its_neighbours_Å": [1.858, 1.865, 1.872]}, "(+2/0)_above_the_valence_band_eV": [2.653, 2.635, 2.632]}}, "run_times": ["HSE06 relaxation and search for lower states of the perfect supercell, in the DFT code (144 atoms): 21 s on one H200.", "HSE06 relaxation and search for lower states, in the DFT code (143 atoms): 23 s on one H200.", "HSE06 relaxations and searches for lower states under strain of the perfect supercell, in the DFT code, 2 runs (144 atoms): 35 to 42 s each on one H200.", "HSE06 relaxations and searches for lower states under strain of the perfect supercell, in the DFT code (144 atoms): 75 s on one H100.", "HSE06 relaxations and searches for lower states under strain, in the DFT code, 2 runs (143 atoms): 136 to 156 s each on one H200.", "HSE06 relaxation and search for lower states, in the DFT code (143 atoms): 26 s on one H100.", "DD-r²SCAN relaxation and search for lower states of the perfect supercell, in the DFT code (144 atoms): 28 s on one H200.", "DD-r²SCAN relaxation and search for lower states, in the DFT code, 2 runs (143 atoms): 34 to 39 s each on one H200.", "r²SCAN relaxation and search for lower states of the perfect supercell, in the DFT code (144 atoms): 155 s on 8 vCPUs (Intel Xeon).", "r²SCAN relaxation and search for lower states, in the DFT code, 2 runs (143 atoms): 128 to 161 s each on 8 vCPUs (AMD EPYC)."]}